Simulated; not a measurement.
{"capacitor": "A film of tetragonal (P4₂/nmc) ZrO₂ (100), 8 cation planes thick, at the polar bulk's lattice, between Rh(110) electrodes", "model": "It's a periodic stack at 0 K, which starts as one domain with abrupt, coherent interfaces, though the search may move their outermost anions. One slab of the electrode joins the film's top to the next image's bottom, which shorts the capacitor. The cell's area is 80.0 Å², each plane has 6 of the film's cations, and the electrodes are strained onto it. Below, the bulk is a crystal that is held at the film's lattice in the plane, and relaxed across it. Unless a change is named, the film starts stoichiometric, with each face ending in half of a plane of O, one for each outermost cation. The face's indices are those of the fluorite's cube, and the fourfold axis lies in the plane, along the polar bulk's long axis. Polarisation is counted from the cubic fluorite's, with every O kept between its two planes of cations.", "method": "Plane-wave PAW DFT in VASP 6.6.1 at 520 eV, with 2 irreducible k-points, Gaussian smearing of 0.15 eV and no spin. For each face the learned potential PET-MAD proposed structures, from a basin-hopping search of the registry and the outermost atoms' places, at one orientation of the electrode. Where it found several low ones, they were ranked by three DFT steps each, in a film of 6 cation planes whose middle was held as in the bulk. The whole stack's atoms and its third cell vector were then relaxed in r²SCAN+rVV10, with PET-MAD proposing the steps. Every other method is a single point on that structure. A barrier is the distance from the Fermi level to the film's band edge, extrapolated to its outermost cations along the straight line of the electrostatic potential at its middle's atoms, whose slope is the field. In a polar (001) fluorite that line is fitted with a tail from each face, which falls to 31% a plane, so its field is the one that the middle would have without the faces' distortions. r²SCAN+rVV10's edges are those of a crystal that repeats the film's middle, on a Γ-centred mesh and without spin–orbit coupling. Each other method's edges are those, moved by its difference from r²SCAN+rVV10 in the bulk. r²SCAN+rVV10, PBEsol, LDA and RPBE, whose gaps are too small, are each self-consistent in the whole stack, as is TASK, whose gap is wider. The values with HSE06's edges keep r²SCAN+rVV10's potential and Fermi level in the stack. The polarisation is the Berry phase of the crystal that repeats the middle, and the displacement field adds the electrons' response to the film's field, by PBEsol's optical permittivity. A layer's offset is null where it lacks a fifth or more of the bulk's anions. A contact is a pair within 1.2 times the sum of its covalent radii, and isn't a bond where anions lie between two metals.", "known_errors": "These ideal interfaces miss our marks against measured ones, which are rough, oxidised and full of defects. Our 52 barriers with HSE06's edges are a mean of 0.6 eV (28%) off, counting three that we couldn't calculate as wholly wrong, and their changes between electrodes 0.47 eV (94%), with 71% of signs right. In GaN the Fermi level always came out too near the valence band, by up to 1.2 eV. In our own tests, HSE06 in the whole stack differed from its edges alone by a mean of 0.15 eV, and by up to 0.7 (25%). An electrode twice as thick moved two stacks' barriers by up to 0.07 eV (3%), and Quantum ESPRESSO matched VASP's PBEsol barriers to a mean of 0.01 eV (under 1%). These energies have no measured values to be checked against. Faces of nearly the same energy can have very different barriers, and the search can miss a lower one. Between HfO₂, Hf₀.₅Zr₀.₅O₂ and ZrO₂ on one electrode, beyond the usual shift between those films, 30% of the barriers differed by over 0.25 eV (14% of their mean), and the worst by 2.5 eV, which can reverse the change on switching. So such a difference may come from the face that was found, and not from the film or electrode.", "numerical_checks": "The relaxation took 7 DFT points, and left a largest force of 0.026 eV/Å. A single point with spin ended with no moment over 0.05 µB. A finer k-mesh moves PBEsol's barriers by up to 0.003 eV (0.1% of its gap), and the voltage across the film from 0.004 to 0.004 V.", "the_film's_bulk": {"lattice": "held at the film's in the plane", "atoms_in_its_cell": 12, "that_cell's_r²SCAN+rVV10_edges_A": [5.269, 5.059, 5.077], "angles_deg": [90.0, 90.0, 90.0], "gaps_eV": {"r²SCAN+rVV10": 4.65, "PBEsol": 4.06, "LDA": 4.02, "RPBE": 4.16, "TASK": 5.35, "HSE06": 5.77}, "the_polar_phase's_r²SCAN+rVV10_polarisation_across_the_film_uC_per_cm2": 54.3, "its_PBEsol_optical_permittivity": 5.43}, "the_electrodes": {"crystal": "fcc Rh", "face": "Rh(110)", "r²SCAN+rVV10_bulk_a_b_c_A": [3.795, 3.795, 3.795], "principal_strains_to_fit_the_film_percent": [0.0, -1.8], "atomic_planes": 7, "atoms_in_its_first_plane": {"Rh": 8}}, "against_the_polar_film": {"about": "Both capacitors have the same atoms and the polar bulk's lattice in the plane, and each has its own lowest interfaces.", "this_film": "It stays tetragonal.", "the_polar_film": "It stays polar, with 113% of the bulk's polarisation across its middle.", "energy_over_the_polar_capacitor_meV_per_formula_unit": {"r²SCAN+rVV10": 48.0, "PBEsol": 50.0, "LDA": 55.0, "RPBE": 26.0, "the_methods_agree_in_sign": "yes", "PBEsol_on_a_finer_k-mesh": 49.0}, "the_same_for_the_bulk_crystals_in_that_plane_meV_per_formula_unit": {"r²SCAN+rVV10": 33.0, "PBEsol": 36.0, "LDA": 33.0, "RPBE": 43.0}, "what_the_two_interfaces_and_the_field_add_to_that_difference_J_per_m2": {"r²SCAN+rVV10": 0.14, "PBEsol": 0.13, "LDA": 0.21, "RPBE": -0.16}}, "the_film": {"outcome": "It stays tetragonal.", "between_the_outermost_cation_planes_A": 17.77, "barriers_at_the_bottom_and_top_eV": {"HSE06's edges on r²SCAN+rVV10's line-up": {"for_electrons": [2.2, 2.21], "for_holes": [3.54, 3.54]}, "r²SCAN+rVV10": {"for_electrons": [1.78, 1.79], "for_holes": [2.84, 2.84]}, "PBEsol": {"for_electrons": [1.5, 1.51], "for_holes": [2.53, 2.52]}, "LDA": {"for_electrons": [1.46, 1.47], "for_holes": [2.53, 2.53]}, "RPBE": {"for_electrons": [1.55, 1.56], "for_holes": [2.57, 2.57]}, "TASK": {"for_electrons": [2.09, 2.1], "for_holes": [3.23, 3.23]}, "PBEsol_on_a_finer_k-mesh": {"for_electrons": [1.5, 1.5], "for_holes": [2.53, 2.53]}}, "upward_field_in_the_film_MV_per_cm": {"r²SCAN+rVV10": 0.0, "PBEsol": 0.0, "LDA": 0.0, "RPBE": 0.0, "TASK": 0.0}, "r²SCAN+rVV10_in_the_middle": {"upward_polarisation_of_its_structure_at_no_field_uC_per_cm2": -0.2, "upward_displacement_field_uC_per_cm2": -0.2, "strain_across_the_film_percent": 0.2}, "r²SCAN+rVV10_cation_planes_from_the_bottom": {"height_A": [0.0, 2.49, 5.07, 7.61, 10.15, 12.69, 15.28, 17.77], "cations'_offset_above_their_layer's_anions_A": [null, -0.02, 0.01, 0.0, -0.01, -0.01, 0.02, null], "that_offset_in_the_bulk_A": [0.0, 0.0, 0.0, 0.0, 0.0, 0.0, 0.0, 0.0], "states_at_the_Fermi_level_per_eV_and_cation": [0.075, 0.0036, 0.0003, 2.6e-05, 2.6e-05, 0.0003, 0.0036, 0.076], "cations'_mean_Bader_charge_e": [2.53, 2.68, 2.68, 2.68, 2.68, 2.68, 2.68, 2.53]}, "r²SCAN+rVV10_interfaces": {"bottom": {"outermost_cations_to_the_electrode's_first_plane_A": 2.72, "that_plane's_buckling_A": 0.33, "outermost_non-metals'_heights_beyond_those_cations_A": {"O": [0.87, 0.87, 0.96, 0.97, 1.01, 1.01]}, "contacts_from_the_film_to_the_electrode": [{"pair": "O–Rh", "per_nm2": 7.5, "shortest_and_mean_A": [2.0, 2.03]}, {"pair": "Zr–Rh", "per_nm2": 15.0, "shortest_and_mean_A": [2.86, 3.18]}], "the_film_is_reconstructed_here": "Its atoms under the outermost cations lie up to 0.5 Å from the bulk's sites.", "Bader_charge_of_the_electrode's_nearer_half_e_per_nm2": 0.13, "outermost_non-metals'_mean_Bader_charges_e": {"O": -1.2}, "search": "PET-MAD relaxed 192 structures, and DFT tried 4. In J/m² over the chosen one they had 0.00, 0.09, 0.11, 0.10 in r²SCAN+rVV10, roughly, and 0.00, 0.07, 0.08, 0.09 on PET-MAD."}, "top": {"outermost_cations_to_the_electrode's_first_plane_A": 2.73, "that_plane's_buckling_A": 0.33, "outermost_non-metals'_heights_beyond_those_cations_A": {"O": [0.87, 0.87, 0.97, 0.98, 1.0, 1.01]}, "contacts_from_the_film_to_the_electrode": [{"pair": "O–Rh", "per_nm2": 7.5, "shortest_and_mean_A": [1.99, 2.03]}, {"pair": "Zr–Rh", "per_nm2": 15.0, "shortest_and_mean_A": [2.87, 3.18]}], "the_film_is_reconstructed_here": "Its atoms under the outermost cations lie up to 0.5 Å from the bulk's sites.", "Bader_charge_of_the_electrode's_nearer_half_e_per_nm2": 0.14, "outermost_non-metals'_mean_Bader_charges_e": {"O": -1.2}, "search": "PET-MAD relaxed 192 structures, and DFT tried 4. In J/m² over the chosen one they had 0.00, 0.11, 0.14, 0.08 in r²SCAN+rVV10, roughly, and 0.00, 0.09, 0.10, 0.10 on PET-MAD."}}, "r²SCAN+rVV10_structure": {"formula": "O96Zr48Rh56", "cell_A": [[5.269, 0.0, 0.0], [0.0, 15.177, 0.0], [0.007, -2.509, 31.21]], "only_these_atoms_are_printed": "those from 0.7 Å inside the outermost cations' planes to 3.7 Å outside", "atoms_x_y_z_A": "Rh 3.76 13.93 -2.85; Rh 1.13 13.89 -2.85; Rh 3.79 2.49 -2.79; Rh 1.15 10.15 -2.77; Rh 1.14 2.43 -2.74; Rh 3.79 10.21 -2.73; Rh 3.80 6.35 -2.53; Rh 1.18 6.29 -2.52; O 1.06 1.34 -1.01; O 3.96 3.36 -1.01; O 1.31 9.29 -0.97; O 3.68 11.27 -0.96; O 1.11 13.42 -0.87; O 3.74 14.35 -0.87; Zr 4.77 5.09 -0.16; Zr 2.12 7.56 -0.13; Zr 2.44 2.45 0.00; Zr 5.07 10.19 0.06; Zr 0.20 14.98 0.10; Zr 2.82 12.81 0.13; Zr 2.83 4.91 17.64; Zr 0.20 2.73 17.66; Zr 5.08 7.53 17.72; Zr 2.45 0.09 17.77; Zr 2.13 10.16 17.90; Zr 4.78 12.63 17.92; O 1.12 4.29 18.64; O 3.75 3.37 18.64; O 3.69 6.45 18.74; O 1.32 8.43 18.74; O 1.07 1.20 18.77; O 3.97 14.35 18.77; Rh 1.17 11.43 20.29; Rh 3.82 11.37 20.30; Rh 3.79 7.51 20.50; Rh 1.16 0.12 20.51; Rh 1.16 7.57 20.54; Rh 3.80 0.05 20.55; Rh 1.14 3.84 20.62; Rh 3.77 3.79 20.62"}}, "run_times": ["r²SCAN+rVV10 relaxation of the film's bulk crystal in VASP, 2 runs (12 atoms): 286 to 608 s each on 32 vCPUs (AMD EPYC).", "r²SCAN+rVV10, PBEsol, LDA, RPBE, TASK band edges of the film's bulk crystal in VASP, 2 runs (12 atoms): 91 to 92 s each on 32 vCPUs (AMD EPYC).", "HSE06 band edges of the film's bulk crystal in VASP, 2 runs (12 atoms): 2,387 to 3,294 s each on 32 vCPUs (AMD EPYC).", "r²SCAN+rVV10 Berry phases and PBEsol optical permittivity of the film's bulk crystal in VASP (12 atoms): 736 s on 32 vCPUs (AMD EPYC).", "r²SCAN+rVV10 relaxation of an electrode's bulk crystal in VASP (4 atoms): 387 s on 16 vCPUs (AMD EPYC).", "search for an interface's structure with the learned potential PET-MAD, 4 runs (128 atoms): 622 to 955 s each on 32 vCPUs (AMD EPYC, Intel Xeon).", "first relaxation of a capacitor with the learned potential PET-MAD, 16 runs (164 to 200 atoms): 19 to 29 s each on 8 vCPUs (AMD EPYC, Intel Xeon).", "r²SCAN+rVV10 relaxation of a capacitor in VASP, with steps from PET-MAD, 16 runs (164 to 200 atoms): 1,681 to 6,557 s each on 32 vCPUs (AMD EPYC, Intel Xeon).", "r²SCAN+rVV10 single point of a capacitor in VASP, with Bader charges by critic2, 2 runs (200 atoms): 1,666 to 1,857 s each on 32 vCPUs (AMD EPYC, Intel Xeon).", "PBEsol, LDA, RPBE single points of a capacitor in VASP, 2 runs (200 atoms): 2,154 to 2,529 s each on 32 vCPUs (AMD EPYC).", "PBEsol single point of a capacitor in VASP, 2 runs (200 atoms): 1,745 to 1,971 s each on 32 vCPUs (AMD EPYC).", "r²SCAN+rVV10 single point of a capacitor with spin in VASP, 2 runs (200 atoms): 4,326 to 4,735 s each on 32 vCPUs (AMD EPYC).", "TASK single point of a capacitor in VASP, 2 runs (200 atoms): 1,574 to 2,448 s each on 32 vCPUs (AMD EPYC).", "r²SCAN+rVV10 band edges and Berry phase of a crystal that repeats the film's middle in VASP, 2 runs (12 atoms): 86 to 107 s each on 32 vCPUs (AMD EPYC)."]}